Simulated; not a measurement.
{"formula": "BaAc2MnS5", "space_group": "I4/mcm", "property": "effective masses", "method": {"name": "r²SCAN+rVV10 without spin–orbit coupling or phonons, as the bare bands' conductivity masses, averaged over each edge's carriers at 300 K", "program": "The DFT code and BoltzTraP2 26.3.1", "known_error": "We have no test on magnets, whose masses depend strongly on the functional."}, "notes": ["A carrier's mass is the harmonic mean over directions.", "The distance to the next band is the least at one k-point, among the states within 0.1 eV of the edge.", "Spin–orbit coupling on its heavy atoms can change the masses markedly.", "Spin–orbit coupling splits a degenerate valence top, and can make the holes' density-of-states mass lighter.", "The moments are held in their order, which a real crystal may have lost at 300 K. Another order, even of nearly the same energy, can halve or double a heavy mass.", "Coordinates of k are in the reciprocal axes of the conventional cell.", "The remaining notes are on the crystal's structure and ground state.", "Without a U, the gap in r²SCAN+rVV10 of a compound with moments on an open d shell can be several times too narrow.", "r²SCAN+rVV10 can choose the wrong magnetic order, or give one to a crystal that really has none."], "structure": {"cell": {"a": 8.201, "c": 13.841}, "sites": [["Ba", "4a", 0, 0, 0.25], ["Mn", "4b", 0, 0.5, 0.25], ["Ac", "8h", 0.1616, 0.6616, 0], ["S", "4c", 0, 0, 0], ["S", "16l", 0.1515, 0.6515, 0.3612]], "relaxed_in": "r²SCAN+rVV10", "starting_structure": "a guess, made by putting other elements into another crystal's structure, and relaxing or resizing it with learned potentials"}, "values": {"electron_mass_mₑ": 0.54, "electron_masses_by_direction_mₑ": {"in the ab plane": 0.47, "along c": 0.82}, "electron_density_of_states_mass_mₑ": 0.54, "effective_density_of_conduction_states_at_300_K_per_cm3": 9.8e+18, "conduction_bottom_at": "zone-boundary point k = (0, 0, 1)", "distance_to_the_next_conduction_band_of_its_spin_eV": 0.15, "hole_mass_mₑ": 2.8, "hole_masses_by_direction_mₑ": {"in the ab plane": 3.9, "along c": 1.7}, "hole_density_of_states_mass_mₑ": 6.8, "effective_density_of_valence_states_at_300_K_per_cm3": 4.5e+20, "valence_top_at": "Γ", "distance_to_the_next_valence_band_of_its_spin_eV": 0.0}, "ground_state": {"method": "r²SCAN+rVV10", "program": "dft", "energy_above_hull_meV_per_atom": 0, "magnetic_order": "antiferromagnetic"}, "notes_on_the_results": {"notes": ["Two bands of one spin meet at the valence top, to within 5 meV."]}, "run_times": {"this_property": ["r²SCAN+rVV10 single point with band energies, 7 runs (18 atoms, 5×5×5 k-mesh, spin-polarised): from 50 s (bands at 18 k-points) to 12 min (bands at 320 k-points) on 16 vCPUs, summing to 25 min.", "BoltzTraP2, band interpolation and Boltzmann transport (18 atoms, 10 bands, 383 irreducible k-points): 15 s on 4 vCPUs (AMD EPYC).", "Together these used 6.8 vCPU-hours."]}}